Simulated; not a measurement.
{"material": "amorphous Ge₁₄Si₁₁Se₇₅", "family": "chalcogenide glasses", "design": {"Ge": 14, "As": 0, "Sb": 0, "Si": 11, "Ga": 0, "chalcogens": {"Se": 100}}, "nominal_atomic_percent": {"Ge": 14, "Si": 11, "Se": 75.0}, "method": "One small cell of this glass, which a learned potential quenched from the melt. r²SCAN-D3 in the DFT code relaxed the atoms without spin, in a cell whose volume the potential had set, and HSE06 was run on the result. A gap lies between a cell's highest filled and lowest empty levels at Γ. The gap without tail states leaves about four orbitals per hundred atoms out of each band. The formation energy is from the elements' crystals, with no correction. The quench is many orders of magnitude faster than any real melt's, and the glass has no hydrogen or pores, so a deposited film may be denser or lighter. This composition may crystallise or unmix when it is really melted. In tests r²SCAN-D3 lowered the potential's resting cells by 20 to 75 meV/atom, so the potential's structures are approximate.", "check_against_measurements": "None of these values has been checked against measurements.", "atoms_in_the_cell": {"Ge": 11, "Se": 60, "Si": 9}, "shows_crystalline_order": false, "formation_energy_ev_per_atom": -0.211, "r2scan_gap_ev": 1.238, "r2scan_gap_without_tail_states_ev": 2.009, "hse06_gap_ev": 1.885, "hse06_gap_without_tail_states_ev": 2.671, "relaxation": {"converged": true, "steps": 12, "energy_change_ev": -1.424, "largest_force_left_ev_per_angstrom": 0.044}, "structure_from_the_learned_potential": {"cubic_cell_side_angstrom": 13.862, "positions_angstrom": {"Ge": [[9.145, 1.487, 1.696], [9.064, 7.343, 12.672], [10.617, 12.124, 2.781], [3.048, 12.768, 0.467], [7.203, 2.8, 7.498], [0.988, 4.501, 2.754], [1.509, 3.698, 13.662], [12.567, 12.456, 6.841], [6.499, 12.202, 8.938], [5.917, 1.446, 0.814], [6.693, 8.404, 1.338]], "Se": [[3.122, 3.779, 10.311], [5.763, 4.722, 7.564], [2.013, 0.166, 10.198], [10.442, 8.472, 4.009], [0.096, 5.693, 7.128], [9.8, 3.776, 1.595], [3.706, 3.508, 4.818], [1.698, 2.435, 1.82], [3.898, 10.74, 6.89], [10.149, 2.891, 9.594], [6.978, 12.139, 11.268], [13.717, 6.985, 11.38], [3.618, 4.033, 12.609], [4.134, 0.745, 13.247], [2.635, 5.5, 4.16], [9.253, 12.434, 10.661], [12.772, 4.346, 3.907], [7.352, 10.384, 2.561], [12.208, 10.543, 12.358], [5.963, 0.258, 2.884], [0.775, 7.889, 7.668], [12.296, 10.104, 6.753], [0.167, 7.955, 4.074], [3.569, 7.625, 12.253], [3.694, 3.699, 7.169], [7.983, 6.616, 2.267], [12.836, 11.244, 3.109], [5.815, 3.804, 1.37], [5.731, 10.076, 8.172], [7.883, 2.354, 9.757], [4.518, 11.013, 13.621], [2.809, 13.174, 2.824], [12.36, 13.042, 9.141], [4.743, 10.738, 4.693], [2.691, 10.953, 3.556], [9.245, 10.903, 1.247], [7.958, 0.913, 13.595], [1.174, 9.282, 0.684], [10.753, 6.81, 5.687], [4.401, 7.92, 1.834], [5.059, 0.154, 8.416], [0.765, 12.818, 13.619], [0.938, 13.223, 6.557], [7.878, 1.369, 3.729], [11.218, 0.344, 1.782], [6.227, 0.877, 6.489], [11.014, 7.437, 0.182], [9.539, 12.193, 4.899], [8.057, 5.176, 12.518], [2.637, 7.448, 9.011], [9.089, 3.299, 6.144], [10.19, 7.922, 10.667], [8.784, 12.523, 8.319], [10.243, 4.468, 7.836], [7.221, 8.83, 12.93], [1.623, 10.488, 10.838], [0.137, 2.566, 8.467], [11.036, 13.845, 5.658], [0.719, 5.726, 0.754], [13.808, 2.748, 12.152]], "Si": [[12.396, 9.527, 4.529], [7.844, 4.769, 0.899], [1.336, 2.34, 10.385], [1.758, 8.223, 10.993], [11.933, 8.278, 12.112], [0.571, 10.694, 12.855], [3.388, 9.075, 0.145], [12.926, 6.257, 5.15], [0.409, 0.305, 8.581]]}}, "structure_relaxed_by_dft": {"cubic_cell_side_angstrom": 13.862, "positions_angstrom": {"Ge": [[9.166, 1.423, 1.768], [9.303, 7.118, 12.538], [10.659, 12.053, 2.75], [3.128, 12.668, 0.549], [7.089, 2.882, 7.669], [1.128, 4.539, 2.792], [1.345, 3.712, 13.648], [12.452, 12.365, 6.751], [6.308, 12.556, 9.222], [5.913, 1.321, 0.953], [6.962, 8.316, 1.164]], "Se": [[2.259, 4.233, 10.216], [5.325, 4.505, 7.865], [1.771, 0.415, 10.178], [10.549, 8.372, 3.63], [0.018, 6.037, 7.282], [9.875, 3.67, 1.526], [3.836, 3.388, 4.699], [1.747, 2.472, 1.787], [3.793, 11.081, 6.979], [10.078, 2.677, 9.552], [6.978, 12.201, 11.472], [0.112, 6.99, 11.359], [3.303, 3.826, 12.277], [4.075, 0.743, 13.427], [3.003, 5.446, 3.93], [9.205, 12.336, 10.627], [13.044, 4.308, 4.145], [7.48, 10.345, 2.326], [12.286, 10.387, 12.605], [5.876, 0.368, 3.135], [0.825, 8.241, 7.684], [12.119, 10.039, 6.551], [0.294, 8.027, 4.05], [3.803, 7.622, 12.072], [3.463, 3.399, 6.998], [8.081, 6.47, 2.172], [12.926, 11.31, 3.049], [5.854, 3.71, 1.122], [5.236, 10.473, 8.66], [7.755, 2.656, 9.936], [4.554, 11.016, 13.505], [2.881, 12.88, 2.911], [12.364, 12.674, 9.119], [5.076, 10.664, 4.97], [3.279, 10.627, 3.548], [9.567, 10.614, 1.199], [7.926, 0.578, 13.819], [1.402, 9.245, 0.668], [10.905, 7.001, 5.545], [4.691, 7.769, 1.605], [4.849, 0.448, 8.498], [0.893, 12.828, 13.551], [0.717, 13.435, 6.487], [7.791, 1.617, 3.717], [11.247, 0.309, 1.839], [6.276, 0.859, 6.681], [11.239, 7.037, 0.033], [9.442, 12.117, 4.782], [8.05, 5.106, 12.41], [2.8, 7.695, 8.803], [8.922, 3.665, 6.356], [10.414, 7.839, 10.563], [8.478, 13.071, 8.431], [10.095, 4.572, 8.2], [7.672, 8.832, 12.831], [1.696, 10.495, 10.857], [13.338, 2.495, 8.575], [10.828, 13.752, 5.679], [0.708, 5.76, 0.801], [13.464, 2.776, 12.325]], "Si": [[12.395, 9.509, 4.317], [7.934, 4.649, 0.78], [0.814, 2.493, 10.417], [1.982, 8.25, 10.851], [12.122, 8.142, 12.078], [0.67, 10.676, 12.881], [3.576, 8.983, 0.014], [13.08, 6.347, 5.171], [0.151, 0.291, 8.577]]}}, "run_times": ["a learned potential's quench at 0.5 K/ps in LAMMPS, 4 melts to a run, 4 runs (400 atoms): 5,060 to 5,116 s each on 4 vCPUs (AMD EPYC).", "a learned potential's quench of 6 small cells in LAMMPS (80 atoms): 242 s on 4 vCPUs (AMD EPYC).", "r²SCAN-D3 relaxation, 6 runs (80 atoms): 177 to 484 s each on 16 vCPUs (AMD EPYC, Intel Xeon).", "r²SCAN-D3 single point, 6 runs (80 atoms): 11 to 23 s each on 16 vCPUs (AMD EPYC, Intel Xeon).", "HSE06 single point, 6 runs (80 atoms): 39 to 93 s each on 16 vCPUs (AMD EPYC, Intel Xeon)."]}